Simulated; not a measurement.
{"formula": "SrAu2O2", "space_group": "I4_1/amd", "property": "elastic stiffness", "method": {"name": "r²SCAN, from the stresses under small strains with the atoms relaxed, at 0 K", "program": "dft", "known_error": "In our tests of r²SCAN on semiconductors and insulators without moments, the bulk modulus was typically 6% from the measured one (167 crystals), and the shear modulus 4%, mostly too high (57)."}, "notes": ["The values leave out spin–orbit coupling.", "The remaining notes are on the crystal's structure and ground state.", "In our tests on compounds of Rh, Ir, Pd, Pt or Au with oxygen or a halogen, the gap in r²SCAN was typically 30 to 50% narrower than HSE06's, which may itself be too wide.", "With spin–orbit coupling a gap in r²SCAN is usually too narrow, so it needn't be nearer the real one than the gap without."], "caution": "Some of these results are doubtful; see the notes after them.", "values": {"bulk_modulus_GPa": null, "shear_modulus_GPa": null, "young_modulus_GPa": null, "poisson_ratio": null, "elastically_stable": null, "elastic_constants_GPa": null, "density_g_per_cm3": 9.73}, "structure": {"origin_choice": 2, "cell": {"a": 5.83, "c": 10.311}, "sites": [["Sr", "4a", 0, 0.75, 0.125], ["Au", "8d", 0, 0, 0.5], ["O", "8e", 0, 0.25, 0.1114]], "relaxed_in": "r²SCAN", "starting_structure": "a guess, made by putting other elements into a known structure and scaling its cell"}, "ground_state": {"method": "r²SCAN", "program": "dft", "energy_above_hull_meV_per_atom": 158, "magnetic_order": "none"}, "notes_on_the_results": {"notes": ["A strain of about 1% moves atoms by up to 0.29 Å, and that cell ends about 3 meV per atom below the relaxed crystal. So the crystal is unstable, or only a small barrier keeps it from a lower structure, and there are no reliable elastic constants. Atoms of the site O move furthest, one of them roughly along a, under the strain ε₂ = −1%, ε₅ = +1.5% (x along a and y in the plane of a and b).", "A linear fit to the stresses all the same gives, in GPa, C₁₁ = 89.5, C₁₂ = 43.5, C₁₃ = 75.1, C₃₃ = 207, C₄₄ = −16.9, C₆₆ = 14.6 (atoms relaxed under strains of about 1%, x along a and y in the plane of a and b). By those the crystal would be mechanically unstable, but such a fit can't show that it is. These numbers may be far off, and don't count as results.", "That fit includes the lower structure's stress, so its numbers aren't this crystal's."]}, "run_times": {"this_property": ["r²SCAN relaxation in a fixed cell for the elastic constants, 2 runs (10 atoms, 5×5×5 k-mesh): 10 s (6 steps) and 19 s (7 steps) on 16 vCPUs.", "r²SCAN relaxation in a fixed cell for the elastic constants, 2 runs (10 atoms, 5×5×5 k-mesh): 19 s (3 steps) and 27 s (2 steps) on 4 vCPUs (Intel Xeon).", "Together these used 11 vCPU-minutes."]}}